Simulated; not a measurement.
{"material": "Pm-3m Cu₃Au(100) on I4₁/a SrWO₄(001)", "family": "metals on semiconductors and insulators", "design": {"substrate": "SrWO4", "film": "Cu3Au", "fit": 1}, "method": "One abrupt interface between two stoichiometric slabs in vacuum, at 0 K, with the film strained to the substrate. Indices are on the axes of each space group's standard setting. Each crystal was relaxed beforehand in r²SCAN+rVV10 in VASP. The learned potential PET-MAD ranked its faces and endings, and with D3 chose the arrangement, and but for magnetic metals and some other magnets set the film's thinning and inner displacements and each slab's far face, which DFT holds as they are. r²SCAN+rVV10 in our DFT code (PAW, 480 eV, dipole correction) relaxed up to 6 Å on each side of the interface, and the same atoms of each slab alone, for up to three pairs of endings. The values are those of the pair with the highest work of separation less the cost of its two cuts, which is the potential's less what the bare slabs gain in DFT. Band edges are those of the unstrained bulk crystals in HSE06, plus any spin–orbit shift from r²SCAN in VASP, lined up by the atoms' potentials in each slab's middle, and followed to the interface along any field there.", "check_against_measurements": {"summary": "The barriers were compared with published measurements on 249 pairs, whatever face was measured and with a pair's two barriers related by its measured gap, and were 0.45 eV off for electrons and 0.53 for holes (root mean square), with the largest misses on wide gaps. Their differences between two substrates under one metal beat predicting none, though for electrons only narrowly without the gaps of over 5 eV, but those between two metals on one substrate didn't: they were 0.44 eV off against 0.38, though 70% of those measured at 0.2 eV or more had the right sign. The works were compared with those of 62 pairs, mostly from liquid drops on ceramics or glass and then raised by 28% (the median by which the solid metals' calculated surface energies exceed their liquids' measured surface tensions), and were 0.76 J/m² too high on average, most of all on nitrides, SiC and diamond, and their differences were worse than predicting none (1.04 against 0.54 J/m²). The dipole is unchecked. Where two metals' barriers were calculated to differ by 0.65 eV or more, the measured difference was typically a third of that, so a ranking of metals is the calculation's, and may not hold in real contacts. The 25 electron barriers that were calculated at 0.6 eV or less, with 1.5 eV or more for holes, were 0.5 eV too low on average. About a fifth of the library was added after this comparison: most of its magnets, ordered alloys and semimetals, every crystal of over 24 atoms, and those with Pr, Nd or a noble gas. Eleven electron barriers with those metals, seven of them Cr's, were then 0.77 eV off, or 0.43 without Cr on BN, which was 2.2 eV too low. Three more were stopped unfinished.", "properties": {"electron barrier": {"bar": "missed, with an error in a change of substrate of 0.63 eV, against a bar of 0.40 and 1.31 for predicting no change", "least_change_taken_as_resolved": "0.65 eV"}, "hole barrier": {"bar": "missed, with an error in a change of substrate of 0.80 eV, against a bar of 0.40 and 1.71 for predicting no change", "least_change_taken_as_resolved": "0.8 eV"}}, "failed": {"a barrier's change between two metals on one substrate": "an error of 0.44 eV, against a bar of 0.40 and 0.38 for predicting no change", "work of separation": "an error in a change of 1.04 J/m², against a bar of 0.45 and 0.54 for predicting no change"}}, "known_limit": "Against measurements of liquid metals on crystals with a gap, this method's works of separation did worse than predicting no change. They are those of ideal, clean faces, and can be many times the measured ones, above all on diamond, SiC and nitrides. Our DFT code often warns that a k-mesh, which is shifted off Γ, lacks the crystal's symmetry. For 107 bulk crystals with that warning, the HSE06 gaps were within 0.1 eV of VASP's. Its effect on the slabs is untested.", "warnings": ["Nothing tests how far the two crystals would react in time, or whether this interface could be grown. Other faces, endings or oxygen contents can give very different values."], "substrate": {"formula": "SrWO4", "space_group": "I4_1/a", "lattice_lengths_A": [5.406, 5.406, 11.843], "face": "(001)", "cells_in_the_ending": 1, "outer_planes_before_relaxing": "O₂, SrW at 1.0 Å, O₂ at 2.0 Å, O₂ at 3.0 Å", "on_the_relaxed_bare_face": "each element's outermost atom lies at a depth of 0.0 Å for O, 0.9 Å for Sr and 1.0 Å for W", "hse06_gap_eV": 5.95, "r2scan_rvv10_gap_without_spin_orbit_coupling_eV": 4.91, "spin_orbit_coupling_included": true, "bare_ionisation_energy_eV": 8.27, "bare_electron_affinity_eV": 2.32}, "film": {"formula": "Cu3Au", "space_group": "Pm-3m", "lattice_lengths_A": [3.726, 3.726, 3.726], "face": "(100)", "cells_in_the_ending": 1, "outer_planes_before_relaxing": "Cu₂, CuAu at 1.9 Å", "on_the_relaxed_bare_face": "each element's outermost atom lies at a depth of 0.0 Å for Cu and 1.7 Å for Au", "note": "The lattice lengths are the unstrained crystal's, and the bare levels the strained film's.", "bare_work_function_eV": 4.47}, "fit": "2 cells of Cu₃Au(100) on 1 of SrWO₄(001), with [01-1] along [100], in 29.2 Å² and 74 atoms; the film is strained by +2.6% and +2.6% in the plane and −3.6% along its normal", "values": {"electron_barrier_eV": 1.15, "hole_barrier_eV": 4.8, "work_of_separation_J_per_m2": 0.78, "shortest_distance_across_A": 2.08, "interface_dipole_eV": 1.0}, "standard_errors": {}, "definitions": {"electron_barrier_eV": "The substrate's conduction edge less the Fermi level.", "hole_barrier_eV": "The Fermi level less the substrate's valence edge.", "work_of_separation_J_per_m2": "The energy to part the interface into two relaxed slabs, with the film still strained.", "shortest_distance_across_A": "The shortest distance between an atom of the substrate and one of the film.", "interface_dipole_eV": "How far joining raises the film's levels against the substrate's, from where a common vacuum level puts them."}, "search": ["the learned potential PET-MAD, with D3's dispersion, relaxed 32 placings of 2 pairs of endings, and has a work of separation of 0.99 J/m² for this one", "SrWO₄ ends, before relaxing and in one cell of its face, in O₂, SrW at 1.0 Å, O₂ at 2.0 Å, O₂ at 3.0 Å", "Cu₃Au ends, before relaxing and in one cell of its face, in Cu₂, CuAu at 1.9 Å"], "other_endings": ["in the same DFT with Cu₃Au ending in CuAu, Cu₂ at 1.9 Å, which ranks 0.04 J/m² behind: electron barrier 1.67 eV, hole barrier 4.28 eV, dipole +0.88 eV and work of separation 0.74 J/m², with a bare work function of 4.87 eV for Cu₃Au and Cu–O nearest across (its joined cell's furthest atom, of O, moved 0.16 Å)"], "bonding": "shortest distance across 2.08 Å (Cu–O, the film's atom first); contacts within 1.17 times their covalent radii and 0.7 Å of both atoms' shortest: Cu–O 6.8 per nm² at 2.08 Å, Cu–Sr 6.8 per nm² at 3.48–3.50 Å", "structure": {"cell_A": [[5.406, 0.0, 0.0], [0.0, 5.406, 0.0], [0.0, 0.0, 48.0]], "symbols": "O O Sr W O O O O Sr W O O O O Sr W O O O O Sr W O O O O Sr W O O O O Sr W O O O O Sr W O O Cu Au Cu Cu Cu Au Cu Cu Cu Au Cu Cu Cu Au Cu Cu Cu Au Cu Cu Cu Au Cu Cu Cu Au Cu Cu Cu Au Cu Cu", "substrate_atoms": 42, "positions_from_the_learned_potential_A": [[0.85, 4.23, 6.94], [4.55, 1.18, 6.94], [2.7, 2.7, 7.89], [5.4, 0.0, 7.94], [4.11, 4.53, 8.86], [1.29, 0.87, 8.86], [1.27, 3.52, 9.85], [4.13, 1.89, 9.85], [2.7, 0.0, 10.82], [5.4, 2.7, 10.81], [4.63, 3.96, 11.81], [0.78, 1.45, 11.81], [3.48, 1.43, 12.81], [1.93, 3.98, 12.81], [0.0, 0.0, 13.8], [2.7, 2.7, 13.8], [1.43, 1.93, 14.79], [3.98, 3.48, 14.79], [3.98, 0.78, 15.77], [1.43, 4.63, 15.77], [0.0, 2.7, 16.76], [2.7, 0.0, 16.76], [1.93, 1.27, 17.75], [3.48, 4.13, 17.75], [0.78, 4.13, 18.73], [4.63, 1.27, 18.73], [2.7, 2.7, 19.72], [0.0, 0.0, 19.72], [4.13, 4.63, 20.71], [1.27, 0.78, 20.71], [1.26, 3.49, 21.76], [4.15, 1.92, 21.76], [2.7, 5.41, 22.64], [0.0, 2.7, 22.74], [4.58, 3.95, 23.73], [0.83, 1.46, 23.73], [3.54, 1.38, 24.67], [1.88, 4.02, 24.67], [0.01, 5.41, 25.65], [2.72, 2.7, 25.55], [1.51, 1.9, 26.59], [3.94, 3.5, 26.58], [0.03, 5.39, 40.91], [0.03, 2.69, 41.06], [1.39, 1.34, 39.27], [4.08, 1.34, 39.27], [0.03, 5.39, 37.48], [0.03, 2.69, 37.47], [1.38, 1.33, 35.69], [4.08, 1.33, 35.69], [0.03, 5.39, 33.9], [0.03, 2.69, 33.9], [1.38, 1.34, 32.11], [4.08, 1.34, 32.12], [0.03, 5.39, 30.33], [0.03, 2.69, 30.31], [1.37, 1.3, 28.52], [4.13, 1.26, 28.63], [2.73, 2.69, 40.91], [2.73, 5.39, 41.06], [4.09, 4.04, 39.27], [1.38, 4.04, 39.27], [2.73, 2.69, 37.48], [2.73, 5.39, 37.47], [4.08, 4.04, 35.69], [1.38, 4.04, 35.69], [2.73, 2.69, 33.9], [2.73, 5.39, 33.9], [4.08, 4.03, 32.11], [1.38, 4.03, 32.12], [2.73, 2.69, 30.3], [2.73, 5.39, 30.33], [4.09, 4.07, 28.52], [1.33, 4.12, 28.63]], "relaxed_positions_A": [[0.85, 4.23, 6.94], [4.55, 1.18, 6.94], [2.7, 2.7, 7.89], [5.4, 0.0, 7.94], [4.11, 4.53, 8.86], [1.29, 0.87, 8.86], [1.27, 3.52, 9.85], [4.13, 1.89, 9.85], [2.7, 0.0, 10.82], [5.4, 2.7, 10.81], [4.63, 3.96, 11.81], [0.78, 1.45, 11.81], [3.48, 1.43, 12.81], [1.93, 3.98, 12.81], [0.0, 0.0, 13.8], [2.7, 2.7, 13.8], [1.43, 1.93, 14.79], [3.98, 3.48, 14.79], [3.98, 0.78, 15.77], [1.43, 4.63, 15.77], [0.0, 2.7, 16.76], [2.7, 0.0, 16.76], [1.93, 1.27, 17.75], [3.48, 4.13, 17.75], [0.78, 4.13, 18.73], [4.63, 1.27, 18.73], [2.7, 2.7, 19.72], [0.0, 0.0, 19.72], [4.13, 4.63, 20.71], [1.27, 0.78, 20.71], [1.24, 3.49, 21.7], [4.17, 1.92, 21.7], [2.71, 5.4, 22.67], [0.0, 2.7, 22.71], [4.58, 3.95, 23.69], [0.84, 1.45, 23.69], [3.57, 1.4, 24.59], [1.85, 4.0, 24.6], [0.01, 5.41, 25.66], [2.71, 2.7, 25.49], [1.53, 1.9, 26.55], [3.9, 3.5, 26.55], [0.03, 5.39, 40.93], [0.02, 2.69, 41.08], [1.38, 1.34, 39.29], [4.08, 1.34, 39.29], [0.02, 5.39, 37.5], [0.02, 2.69, 37.48], [1.37, 1.34, 35.71], [4.08, 1.34, 35.71], [0.02, 5.39, 33.92], [0.02, 2.69, 33.92], [1.38, 1.35, 32.11], [4.07, 1.35, 32.13], [0.02, 5.39, 30.35], [0.02, 2.69, 30.31], [1.36, 1.28, 28.53], [4.13, 1.26, 28.64], [2.73, 2.69, 40.93], [2.73, 5.39, 41.08], [4.08, 4.04, 39.29], [1.37, 4.04, 39.29], [2.73, 2.69, 37.5], [2.73, 5.39, 37.48], [4.08, 4.04, 35.71], [1.37, 4.04, 35.71], [2.73, 2.69, 33.92], [2.73, 5.39, 33.92], [4.07, 4.03, 32.11], [1.38, 4.03, 32.13], [2.73, 2.69, 30.29], [2.73, 5.39, 30.34], [4.09, 4.1, 28.53], [1.32, 4.12, 28.64]], "largest_force_eV_per_A": 0.046}, "run_times": ["structure search with the learned potential PET-MAD and D3 (74 atoms): 152 s on 16 vCPUs (AMD EPYC).", "r²SCAN+rVV10 potentials and edges of a bulk crystal in our DFT code (12 atoms): 6 s on 16 vCPUs (AMD EPYC).", "HSE06 band edges of a bulk crystal in our DFT code (12 atoms): 15 s on 16 vCPUs (Intel Xeon).", "r²SCAN+rVV10 relaxation of a slab in our DFT code, 5 runs (32 to 74 atoms): 60 to 1,048 s each on 16 vCPUs (AMD EPYC, Intel Xeon).", "r²SCAN+rVV10 single point of a slab in our DFT code, 5 runs (32 to 74 atoms): 46 to 421 s each on 16 vCPUs (AMD EPYC, Intel Xeon)."]}